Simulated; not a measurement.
{"formula": "ScV4Mn5", "space_group": "P4/mmm", "property": "orbital make-up of the electronic states", "method": {"name": "r²SCAN, with Löwdin's projections of the states", "program": "our DFT code", "known_error": "In our tests on 61 crystals, our DFT code and VASP agreed within 0.05 eV on a centre and 1 point on a share nine times in ten, but another choice of orbitals often changes a share by 10 to 60% of itself, and typically moves a centre by 0.1 eV, or by 0.3 for an early metal's d and 0.7 for a metal's p."}, "notes": ["Our DFT code projects the states on free atoms' orbitals, made orthogonal by Löwdin's method, and our own script averages over energy, so counts and shares are approximate.", "A shell's centre is the mean energy of the middle 80% of its filled states, over all its element's atoms, and its marks are the means around their 10% and 90% points. Its count includes its share of the bonds, so a formally empty shell has one too.", "Energies are from the Fermi level, and states are counted down to −12 eV, or −17 for Sc 3d and V 3d. A shell may have gaps between its marks, so its centre is a mean and needn't be a level. Weight in a distant band can pull a mark far out, and the centre too.", "Densities of states are of both spins, and are converged to about 5%, except beside narrow peaks and in dips. Those at the Fermi level are averaged over about 0.1 eV, so beside a steep edge they take in its tail.", "The rest of the states lies in shells that aren't named, such as most elements' outer s, or in no orbital, as between the atoms. Most metals' empty p shells aren't projected on, so their neighbours' counts and shares take in part of that weight.", "The d shell of Sc is wide enough to take in part of the neighbours' states, so its weight in the filled states and at the Fermi level can be too high.", "The remaining notes are on the crystal's structure and ground state.", "r²SCAN can give a metal moments that are too large, or that the real one lacks, and can choose the wrong order.", "r²SCAN's large moments on V or Mn made several metals' volumes over 5% too large in our tests."], "values": {"filled_shells": {"Sc 3d": {"electrons_per_atom": 2.0, "centre_eV": -1.37, "lower_mark_eV": -3.4, "upper_mark_eV": -0.1}, "V 3d": {"electrons_per_atom": 3.9, "centre_eV": -1.78, "lower_mark_eV": -3.5, "upper_mark_eV": -0.5}, "Mn 3d": {"electrons_per_atom": 5.7, "centre_eV": -2.51, "lower_mark_eV": -3.7, "upper_mark_eV": -1.0}}, "states_at_the_fermi_level_per_eV_per_atom": 0.77, "mean_states_per_eV_per_atom_in_ranges_from_the_fermi_level": {"−1.5 to 0 eV": 1.02, "−0.3 to 0 eV": 0.74, "0 to 0.3 eV": 0.6, "0 to 1.5 eV": 0.67}, "shares_at_the_fermi_level_percent": {"V 3d": 37, "Mn 3d": 25, "Sc 3d": 19, "the rest": 18}, "states_at_the_fermi_level_per_eV_per_atom_of_its_element": {"Sc 3d": 1.51, "V 3d": 0.71, "Mn 3d": 0.39}}, "structure": {"cell": {"a": 3.043, "c": 15.765}, "sites": [["Sc", "1a", 0, 0, 0], ["V", "2g", 0, 0, 0.2146], ["V", "2g", 0, 0, 0.4056], ["Mn", "1d", 0.5, 0.5, 0.5], ["Mn", "2h", 0.5, 0.5, 0.1301], ["Mn", "2h", 0.5, 0.5, 0.3127]], "relaxed_in": "r²SCAN", "starting_structure": "a guess, made by putting other elements into a known structure and scaling its cell"}, "ground_state": {"method": "r²SCAN", "program": "our DFT code", "energy_above_hull_meV_per_atom": 25, "magnetic_order": "ferrimagnetic"}, "notes_on_the_results": {"notes": ["Within 1.5 eV of the Fermi level the density of states, per eV and atom and averaged over about 0.1 eV, is highest (1.59) at the upper end of that range. Within 1.5 eV of the Fermi level it is lowest (0.39) at +0.40 eV."]}, "run_times": {"this_property": ["Our DFT code, r²SCAN single point with density of states (10 atoms, 432 k-points, 2,420-point k-mesh for the density of states, spin-polarised): 44 s on 16 vCPUs (AMD EPYC)."]}}